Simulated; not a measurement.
{"property": "nucleation of a metal on a surface: a small cluster, flat against heaped", "metal": "W", "atoms": 4, "substrate": "bare MgO(100)", "series": ["W clusters on bare MgO(100), by the number of atoms", "Clusters of 4 atoms on bare MgO(100), by the metal", "Clusters of 4 W atoms, by the substrate"], "slab": "The slab was cut from the bulk crystal, with 3 planes, of which the lowest is held. Its back is bare and relaxed. Its cell has 96 atoms.", "method": "Plane-wave PAW DFT, with a dipole correction, a 2×2 k-mesh shifted off Γ and 0.03 eV of Gaussian smearing, from which the energies are extrapolated to none. r²SCAN+rVV10 (cutoff 570 eV) chose the structures. PBEsol (510 eV) and rev-vdW-DF2 (510 eV) relaxed those again wherever they give a value, with no wider search. All are on r²SCAN+rVV10's lattice. HSE06+D3(BJ) (510 eV) gives single points on r²SCAN+rVV10's structures. In the DFT code each final energy had a search for lower electronic states with collinear spins, which doesn't try every magnetic order. There is no spin–orbit, zero-point or thermal term, and no vibrations were calculated. The free atom is in each method's lowest state, which needn't be the real atom's.", "search": "The learned potentials PET-MAD-S v1.6.0 and PET-OMat-S v1.0.0 (with D3) and a third one relaxed 450 random, grown and altered starts, and any that split or came within 4.3 Å of its periodic image was dropped. r²SCAN+rVV10 at 450 eV on a 1×1 k-mesh shifted off Γ began to relax 21 of their low structures, and went on with 7, of which 4 had the full settings. A potential also chose some of the relaxations' steps, but every structure here ends on DFT's own forces (at most 0.06 eV/Å, or 0.08 in the other relaxed methods).", "definitions": "A cluster is heaped if an atom sits on top of others, or stands over 1.2 Å above one and clearly further from the slab, so an upright one counts. Any other is called flat, and can be tilted, puckered or even three-dimensional. Either may be a saddle. One under which a bond of the slab has parted counts apart, as reacted. Reactions, alloying and defects weren't searched for. But for their difference, the energies are of the lower of flat and heaped, and a positive binding is a gain.", "known_errors": "This method missed our own marks against measurements. In r²SCAN+rVV10, dimers' binding on metals had a median error of 47% (0.09 eV; always guessing the measured median gives 34%), too strong in 6 of 14, with the right sign in 10 of 11 changes over 0.1 eV. Lone atoms' binding, nearly all on metals, had a median error of 26% (0.53 eV; always guessing the measured median gives 15%), too strong in 21 of 26, with the right sign in 48 of 62 changes over 0.1 eV. Whether the flat cluster of six is the lower gave the observed wetting in 50 of 59 pairs, and wrongly said 'wets' in 9 and 'does not wet' in 0, while guessing that metals alone are wetted gets 50. No nitride, silica or passivated face was among these. A search of twice the effort from another seed, on 25 random pairs of this sort, ended over 0.1 eV lower for 8 of 129 structures and as much higher for 1 (by at most 1.2 eV, or 11% of that one's binding against free atoms). It found 6 forms that the first hadn't, and missed 3. With a denser mesh (and a metal one layer thicker) or a wider sheet, the binding per atom of 12 clusters of four against free atoms moved by at most 0.09 eV (2%). Heaped less flat moved by at most 0.11 eV (10% of its mean size), but for one case whose new search missed the lowest heap, by 2.0 eV.", "doubts": ["Some of these results are doubtful; see the notes after them."], "note": "Its flat form's atoms differ in height by 0.9 Å, so that form isn't a level layer.", "energies_eV": {"heaped less flat, for the whole cluster (positive if flat is lower)": {"r²SCAN+rVV10": 0.38, "PBEsol": 0.32, "rev-vdW-DF2": 0.21, "HSE06+D3(BJ)": 0.7}, "binding per atom, against lone adatoms": {"r²SCAN+rVV10": 2.97, "PBEsol": 3.58, "rev-vdW-DF2": 3.29, "HSE06+D3(BJ)": 2.63}, "binding of the last atom, against a lone adatom": {"r²SCAN+rVV10": 4.56, "PBEsol": 5.23, "rev-vdW-DF2": 4.78}, "energy per atom over the bulk metal": {"r²SCAN+rVV10": 4.0, "PBEsol": 3.91, "rev-vdW-DF2": 3.77}, "binding per atom, against free atoms": {"r²SCAN+rVV10": 4.35, "PBEsol": 5.23, "rev-vdW-DF2": 4.97, "HSE06+D3(BJ)": 4.33}, "binding against two clusters, of 2 and 2 atoms": {"r²SCAN+rVV10": 4.6, "PBEsol": 5.02, "rev-vdW-DF2": 4.72, "HSE06+D3(BJ)": 4.53}}, "agreement_on_the_sign": {"heaped less flat, for the whole cluster (positive if flat is lower)": "all 4 methods agree", "binding per atom, against lone adatoms": "all 4 methods agree"}, "structures_in_r²SCAN+rVV10": {"surface_cell_ang": [[11.87, 0.0], [0.0, 11.87]], "flat": {"shape": "planar", "raised_atoms": 0, "distances_between_neighbours_ang": [2.31, 2.31, 2.34, 2.34, 2.75], "each_atom's_nearest_in_the_slab_ang": ["O 2.07", "O 2.16", "Mg 3.04, O 3.36", "O 2.16"], "heights_over_the_clean_slab's_highest_atom_but_H_ang": [2.1, 2.18, 2.98, 2.18], "largest_move_of_a_slab_atom_but_H_ang": 0.21, "bader_charge_e": -0.3, "atoms'_Hirshfeld_moments_muB": [-0.7, 0.6, -0.4, 0.6], "moment_of_the_cell_muB": 0.0, "highest_filled_and_lowest_empty_level_on_the_mesh_from_the_vacuum_eV": [-3.86, -3.23], "binding_within_the_cluster_lifted_off_and_frozen_eV": 13.04, "binding_of_that_frozen_cluster_to_the_slab_eV": 4.35, "distance_to_its_periodic_image_ang": 9.5, "atoms_from_its_middle_ang": ["W -0.97 0.97 -0.26", "W -1.24 -1.35 -0.18", "W 0.87 -0.87 0.62", "W 1.35 1.24 -0.18"], "nearest_slab_atoms_ang": ["O -1.37 1.37 -2.25", "O 1.80 1.27 -2.29", "O -1.27 -1.80 -2.29", "Mg 0.37 -0.37 -2.35", "Mg 0.21 2.87 -2.32", "Mg -2.87 -0.21 -2.32", "Mg 3.26 -0.28 -2.33", "Mg 0.28 -3.26 -2.33", "Mg -2.78 -3.25 -2.42", "Mg 3.25 2.78 -2.42", "O 1.78 -1.78 -2.48", "Mg -2.82 2.82 -2.41"]}, "heaped": {"shape": "three-dimensional", "raised_atoms": 2, "distances_between_neighbours_ang": [2.19, 2.32, 2.55, 2.55, 2.55, 2.55], "each_atom's_nearest_in_the_slab_ang": ["O 2.07", "O 2.07", "Mg 4.12", "Mg 4.12"], "heights_over_the_clean_slab's_highest_atom_but_H_ang": [2.17, 2.17, 4.15, 4.16], "largest_move_of_a_slab_atom_but_H_ang": 0.22, "bader_charge_e": -0.16, "atoms'_Hirshfeld_moments_muB": [0.0, 0.0, 0.0, 0.0], "moment_of_the_cell_muB": 0.0, "highest_filled_and_lowest_empty_level_on_the_mesh_from_the_vacuum_eV": [-3.67, -3.08], "binding_within_the_cluster_lifted_off_and_frozen_eV": 13.02, "binding_of_that_frozen_cluster_to_the_slab_eV": 3.99, "distance_to_its_periodic_image_ang": 9.5, "atoms_from_its_middle_ang": ["W 0.00 -1.16 -0.99", "W 0.00 1.16 -0.99", "W -1.10 0.00 0.99", "W 1.09 0.00 0.99"], "nearest_slab_atoms_ang": ["O 0.00 1.61 -3.02", "O 0.00 -1.61 -3.02", "Mg -1.67 0.00 -3.09", "Mg 1.68 0.00 -3.09", "Mg -1.55 -3.04 -3.18", "Mg -1.55 3.04 -3.18", "Mg 1.55 -3.04 -3.18", "Mg 1.55 3.04 -3.18"]}}, "states_in_HSE06+D3(BJ)": {"flat": {"moment_of_the_cell_muB": 2.0, "highest_filled_and_lowest_empty_level_on_the_mesh_from_the_vacuum_eV": [-3.81, -2.98]}, "heaped": {"moment_of_the_cell_muB": 0.0, "highest_filled_and_lowest_empty_level_on_the_mesh_from_the_vacuum_eV": [-3.72, -2.86]}, "clean slab": {"band_edges_from_the_vacuum_on_a_2x2_mesh_through_Gamma_eV": [-6.11, -1.22]}, "D3's_part_of_heaped_less_flat_which_can_jump_with_coordination_eV": 0.7}, "lone_adatom": {"binding_against_the_free_atom_eV": {"r²SCAN+rVV10": 1.38, "PBEsol": 1.65, "rev-vdW-DF2": 1.67, "HSE06+D3(BJ)": 1.7}, "in_r²SCAN+rVV10": {"each_atom's_nearest_in_the_slab_ang": ["O 2.01"], "heights_over_the_clean_slab's_highest_atom_but_H_ang": [2.15], "largest_move_of_a_slab_atom_but_H_ang": 0.14, "bader_charge_e": -0.14, "atoms'_Hirshfeld_moments_muB": [3.7], "moment_of_the_cell_muB": 4.0, "highest_filled_and_lowest_empty_level_on_the_mesh_from_the_vacuum_eV": [-3.79, -2.11]}}, "free_atom's_unpaired_electrons": {"r²SCAN+rVV10": 6.0, "PBEsol": 6.0, "rev-vdW-DF2": 6.0, "HSE06+D3(BJ)": 6.0}, "bulk_metal_cohesive_energy_eV": {"r²SCAN+rVV10": 8.35, "PBEsol": 9.14, "rev-vdW-DF2": 8.73}, "clean_slab_in_r²SCAN+rVV10": {"band_edges_from_the_vacuum_on_a_2x2_mesh_through_Gamma_eV": [-5.46, -1.36]}, "other_runs": "Those of the lone adatom, the clean slab and the other references are in this pair's record of two atoms, and each smaller cluster's in its own.", "notes_on_the_results": {"doubts": ["The program questioned the state or energy of the flat cluster in HSE06+D3(BJ) (uncompensated_moments)."]}, "run_times": ["relaxations with a learned potential, and not DFT, 5 runs (100 atoms): 1 to 21 s each on one shared H100.", "search for a cluster's structures on the learned potential PET-MAD-S v1.6.0 (100 atoms): 890 s on 8 vCPUs (AMD EPYC).", "search for a cluster's structures on the learned potential PET-OMat-S v1.0.0 (100 atoms): 429 s on 8 vCPUs (AMD EPYC).", "r²SCAN+rVV10 points of a first look at a cluster, in the DFT code, 9 runs (100 atoms): 461 to 1,356 s each on 8 vCPUs (AMD EPYC, Intel Xeon).", "r²SCAN+rVV10 points of a first look at a cluster (first steps chosen on PET-OMat-S v1.0.0, corrected to them), in the DFT code, 8 runs (100 atoms): 368 to 1,119 s each on 8 vCPUs (AMD EPYC, AMD EPYC 9755, Intel Xeon).", "r²SCAN+rVV10 points of a first look at a cluster (first steps chosen on PET-MAD-S v1.6.0, corrected to them), in the DFT code, 4 runs (100 atoms): 455 to 1,393 s each on 8 vCPUs (AMD EPYC, AMD EPYC 9755, Intel Xeon).", "r²SCAN+rVV10 points that relax a cluster (first steps chosen on PET-MAD-S v1.6.0, corrected to them), in the DFT code, 2 runs (100 atoms): 295 to 419 s each on 8 vCPUs (AMD EPYC).", "r²SCAN+rVV10 points that relax a cluster, in the DFT code, 4 runs (100 atoms): 88 to 1,668 s each on 8 vCPUs (AMD EPYC).", "r²SCAN+rVV10 points that relax a cluster (first steps chosen on PET-OMat-S v1.0.0, corrected to them), in the DFT code (100 atoms): 1,174 s on 8 vCPUs (Intel Xeon).", "r²SCAN+rVV10 points that relax a cluster, with the search for lower states, in the DFT code, 3 runs (100 atoms): 2,454 to 5,837 s each on 16 vCPUs (AMD EPYC, Intel Xeon, Intel Xeon Platinum 8259CL).", "r²SCAN+rVV10 points that relax a cluster, with the search for lower states (first steps chosen on PET-MAD-S v1.6.0, corrected to them), in the DFT code (100 atoms): 3,759 s on 16 vCPUs (Intel Xeon).", "PBEsol points that relax a cluster, with the search for lower states, in the DFT code, 2 runs (100 atoms): 266 to 655 s each on 16 vCPUs (AMD EPYC).", "rev-vdW-DF2 points that relax a cluster, with the search for lower states, in the DFT code, 2 runs (100 atoms): 272 to 1,150 s each on 16 vCPUs (AMD EPYC, Intel Xeon).", "HSE06+D3(BJ) single point of a cluster on its slab, with the search for lower states, in the DFT code, 2 runs (100 atoms): 6,619 to 8,463 s each on 32 vCPUs (AMD EPYC 9755).", "r²SCAN+rVV10 single points of a cluster lifted off its slab, with the search for lower states, in the DFT code, 2 runs (4 atoms): 440 to 482 s each on 8 vCPUs (AMD EPYC, Intel Xeon)."]}